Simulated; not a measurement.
{"series": "Adsorption of oxidants on Si(110), with one H on each top Si atom", "what_changes": "the oxidant", "about": "These values are gathered from the members' own records, and the series may have further members that aren't given here. A pair of members is compared in the methods that have both. The methods disagree on it if two put it in opposite orders, each by more than any stated margin, and it's otherwise too close to tell if one is within that margin. Signs are counted likewise. A percentage is null where the mean size is within the margin. Agreement between methods doesn't show that they're right.", "quantities": [{"quantity": "adsorption energy, in eV", "methods_and_checks": ["Plane-wave PAW DFT, with one adsorbate in a periodic slab's cell. A learned potential proposed the poses, r²SCAN+rVV10 relaxed the best, and the other functionals took its lowest structure, which they relaxed again on metals and left as it was elsewhere, so another form may be lower in them. Each value is for the lowest structure found in which the adsorbate stays whole, counted from the clean slab and the free adsorbate, and is negative for binding. A member that reacted in every start, or in effect in its lowest structure, is missing. Reactions weren't searched for and no barrier was calculated, so a member with no remark on a lower product may be only metastable too. Members can also differ in their cell, as each one's coverage shows, and unlike surfaces in their slab's thickness and in how fully they're ended."], "members": [{"member": "H2O", "note": "0.8 per nm²; no bond to the surface; its class is unchecked against measurements", "r²SCAN+rVV10": -0.14, "rev-vdW-DF2": -0.12, "RPBE-D3": -0.12, "HSE06-D3": -0.12, "ωB97M-V": -0.14}, {"member": "H2O2", "note": "0.8 per nm²; no bond to the surface; the search also met a lower product of a reaction, at -4.45 eV in r²SCAN+rVV10; its class is unchecked against measurements", "r²SCAN+rVV10": -0.23, "rev-vdW-DF2": -0.19, "RPBE-D3": -0.18, "HSE06-D3": -0.19, "ωB97M-V": -0.21}, {"member": "N2O", "note": "0.8 per nm²; no bond to the surface; the search also met a lower product of a reaction, at -3.97 eV in r²SCAN+rVV10; its class is unchecked against measurements", "r²SCAN+rVV10": -0.15, "rev-vdW-DF2": -0.13, "RPBE-D3": -0.14, "HSE06-D3": -0.15, "ωB97M-V": -0.17}, {"member": "CO2", "note": "0.8 per nm²; no bond to the surface; its class is unchecked against measurements", "r²SCAN+rVV10": -0.15, "rev-vdW-DF2": -0.13, "RPBE-D3": -0.13, "HSE06-D3": -0.15, "ωB97M-V": -0.16}], "agreement": {"margin": 0.05, "all methods": {"on_each_member's_sign": {"agree": 4, "disagree": 0}, "on_each_pair's_order": {"agree": 1, "disagree": 0, "too_close_to_tell": 5}}, "rev-vdW-DF2 against r²SCAN+rVV10": {"on_each_member's_sign": {"agree": 4, "disagree": 0}, "on_each_pair's_order": {"agree": 3, "disagree": 0, "too_close_to_tell": 3}, "mean_difference": 0.025, "mean_absolute_difference_as_percent_of_the_mean_size": 14.9, "mean_absolute_difference_in_changes_between_members_as_percent_of_their_mean_size": null}, "RPBE-D3 against r²SCAN+rVV10": {"on_each_member's_sign": {"agree": 4, "disagree": 0}, "on_each_pair's_order": {"agree": 1, "disagree": 0, "too_close_to_tell": 5}, "mean_difference": 0.025, "mean_absolute_difference_as_percent_of_the_mean_size": 14.9, "mean_absolute_difference_in_changes_between_members_as_percent_of_their_mean_size": null}, "HSE06-D3 against r²SCAN+rVV10": {"on_each_member's_sign": {"agree": 4, "disagree": 0}, "on_each_pair's_order": {"agree": 1, "disagree": 0, "too_close_to_tell": 5}, "mean_difference": 0.015, "mean_absolute_difference_as_percent_of_the_mean_size": 9.0, "mean_absolute_difference_in_changes_between_members_as_percent_of_their_mean_size": null}, "ωB97M-V against r²SCAN+rVV10": {"on_each_member's_sign": {"agree": 4, "disagree": 0}, "on_each_pair's_order": {"agree": 1, "disagree": 0, "too_close_to_tell": 5}, "mean_difference": -0.0025, "mean_absolute_difference_as_percent_of_the_mean_size": 7.5, "mean_absolute_difference_in_changes_between_members_as_percent_of_their_mean_size": null}}}]}